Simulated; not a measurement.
{"formula": "Sc4MoSi3", "space_group": "I4/mcm", "property": "magnetic ground state among collinear orders", "method": {"name": "r²SCAN", "program": "dft", "known_error": "On metals with no moment on V to Ni or in an f shell in our tests, it told rightly whether a magnet has a net moment or is an antiferromagnet in 4 of 7, gave moments to 7 of 18 that have no magnetic order, and made weak magnets' moments several times too large. Its competing phases and elements may have used any of our builds. Put on one zero, their energies agreed within 0.13 meV per atom in nine of ten, but about one magnetic run in fifty ended in another state."}, "structure": {"cell": {"a": 10.407, "c": 5.254}, "sites": [["Sc", "16k", 0.0814, 0.2207, 0], ["Mo", "4b", 0, 0.5, 0.25], ["Si", "4a", 0, 0, 0.25], ["Si", "8h", 0.1525, 0.6525, 0]], "relaxed_in": "r²SCAN", "starting_structure": "a guess, made by putting other elements into another crystal's structure, and relaxing or resizing it with learned potentials"}, "values": {"magnetic_order": "none", "kind_of_order_is_decided_in_this_method": true, "net_moment_μB_per_formula_unit": 0.0}, "ground_state": {"method": "r²SCAN", "program": "dft", "energy_above_hull_meV_per_atom": 15}, "notes_on_the_results": {"notes": ["No lower state came from starting with parallel or opposed spins."]}}